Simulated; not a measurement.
{"series": "Thermal ALD on Ti₅Si₃(0001) from Ti(N(CH3)2)4", "what_changes": "the co-reactant", "about": "These values are gathered from the members' own records, and the series may have further members that aren't given here. A pair of members is compared in the methods that have both. The methods disagree on it if two put it in opposite orders, each by more than any stated margin, and it's otherwise too close to tell if one is within that margin. Signs are counted likewise. A percentage is null where the mean size is within the margin. Agreement between methods doesn't show that they're right.", "quantities": [{"quantity": "the width of the film's window of self-limited growth up to 400 °C, in K (25 for each temperature in it)", "methods_and_checks": ["Our own mean-field simulations of thermal ALD on one face of the film, every 25 °C from 50 to 650 °C, with rate constants from plane-wave DFT: rev-vdW-DF2's structures and vibrations, and each functional's single points. Doses are 10 Pa of the precursor for 2 s and 100 Pa of each co-reactant for 10 s. optB88-vdW is close kin to rev-vdW-DF2, and RPBE has no dispersion, which can give a molecule a false barrier to landing. The model has only the film's own surface and buries free carbon only where a quantity says so, so it can miss the decomposition that ends a real window. It assumes that by-products never return, so that an uphill cycle can run, that a dose of Si or B limits itself, and that just one layer of a compound film can react in a cycle, and mixes freely. It also assumes that H and a co-reactant's own species don't crowd the precursor's, though in DFT's layers they do. Many windows rest on that, so a note gives rev-vdW-DF2's value with shared crowding where it differs. Each cycle has its own list of steps, whose choice can change a carbon-bearing precursor's growth hundreds of times, and decide whether there is any. A full layer can jam, since a step's products need their whole size in it, which can give a false lack of growth. Growth can be very sensitive to those sizes: making one residue 7% smaller cut one cycle's a hundredfold, and giving fragments that differ only in H their own sizes, in place of one, moved some onsets by over 200 K, in several functionals alike. Growth counts as the film's where it's near its composition, the precursor doesn't go on depositing with its residues, and no one foreign solid stays favoured, with over one atom a nm² of its foreign elements on the face, through all the doses (in unlimited growth, the precursor's) of the last cycle, or of most of the last ones where they swing. One usually is after some dose, so a real film may be impure. Growth doesn't count as self-limited where a longer dose of the precursor, or of a co-reactant with Al or Zn, was found to raise the deposit steeply, to several layers. All four functionals put every checked deposition from a halide, a carbonyl or RuO4 too far uphill, by about half of its enthalpy's mean size, so a lack of growth, or etching, may be false even where they agree. This model missed our pass mark against published processes (70% of each outcome right, and temperatures within 50 K, better than guessing their median and 75% in order). So did an earlier version, whose cases guided its changes. It ran at its own doses, on flat faces, and is fitted to no case, but wasn't built blind to any. Growth counted, self-limited or not, at any temperature that the paper tried, unless one foreign solid stayed favoured. The figures are rev-vdW-DF2's. Its new cases are too few for a pass. Of 6 processes that grew the metal, it grew it in 3, but all of those are just old cases with one more dose. In 6 that grew an oxide or a nitride, it grew no metal, but nothing else either. For 7 precursors, its temperatures of decomposition were a mean 219 K from the published ones (42% of the absolute temperature; +162 K with its sign), or 120 K (23%; +40 K) if their carbon can become graphite, against 85 K for guessing their median. Many of the published ones are only upper bounds, and one is disputed. On the old cases, which are no test of the changes, it grew the metal in 19 of the 24 that did (RPBE in 4, and rev-vdW-DF2 in 2 if every adsorbate crowds every other), and wrongly in 3 of the 11 that didn't. It was off by 78 K (16%; +58 K) in 18 lowest reported temperatures of growth, against 47 K for guessing, and by 267 K (50%; +255 K) in 8 of decomposition, or 126 K (24%; +37 K) with graphite, against 86 K. Temperatures outside 50 to 650 °C count as those ends, and without graphite 9 of the 15 precursors didn't decompose below 650 °C. Most of the processes that grew the metal burn the ligands of Ru, Rh or Ir, and none confirms the model's growth from a chloride, or of a silicide or an aluminide. The model also missed our pass mark on published processes for Co, Cu, Ni, Pt, W and four nitrides, with no silicide or aluminide among them. They were listed beforehand, but the model was then changed after runs on closely related cycles, and a few weren't calculated. In rev-vdW-DF2 it grew the metal in 13 of 15 that did (7 if every adsorbate crowds every other, and 4 in RPBE), though two of those were only a Cu precursor's own decomposition. The count stayed at 13 until more of nitrogen's steps were added, which made it 14, but that came after these results had been seen, so the gain is no test. It grew the metal in just 2 of 12 more that had been set aside as poorer tests. It grew a conducting nitride in 2 of 10 that did, and only from 450 °C. Of 28 that gave an oxide, another nitride or nothing, it wrongly grew the conductor in 11 (4 with that crowding), and nothing in 14. With O₂ or O₃ as the only co-reactant, all 12 processes of Co, Cu, Ni and W really gave oxides, but it gave the metal in 7. It was off by a mean 122 K (23% of the absolute temperature; +89 K with its sign) in 11 lowest reported temperatures of growth, most of all on the nitrides, against 79 K for guessing their median. In 11 temperatures of decomposition, many only bounds and none on Cu or Ni, it was off by 264 K (51%; +264 K), or 135 K (26%; +84 K) with graphite, against 66 K. Those figures count as 650 °C the 2 that didn't grow below that, and the 7 that didn't decompose (1 with graphite)."], "members": [{"member": "Si2Cl6 and then H2", "note": "The precursor's carbon has no sink in the model's main runs, so any that stays shuts the face, and limits the growth by assumption. A lack of deposition by the precursor alone, or a window's upper end, is therefore no sign that it's stable. In the other limit, if its carbon can also become graphite with no barrier, which may be too easy, the precursor alone still stops up to 650 °C in rev-vdW-DF2. Other residues, or fragments that don't reach bare C, can still shut the face, so that is no sign of stability either. In rev-vdW-DF2 at 350 to 400 °C a dose converts or removes nearly all of the main solid in the one layer within reach, so with a deeper reach it might go on.", "rev-vdW-DF2": 0.0, "r²SCAN+rVV10": 0.0, "optB88-vdW": 0.0, "RPBE": 0.0}, {"member": "Si2H6", "note": "The precursor's carbon has no sink in the model's main runs, so any that stays shuts the face, and limits the growth by assumption. A lack of deposition by the precursor alone, or a window's upper end, is therefore no sign that it's stable. In the other limit, if its carbon can also become graphite with no barrier, which may be too easy, the precursor alone still stops up to 650 °C in rev-vdW-DF2. Other residues, or fragments that don't reach bare C, can still shut the face, so that is no sign of stability either.", "rev-vdW-DF2": 0.0, "r²SCAN+rVV10": 0.0, "optB88-vdW": 0.0, "RPBE": 0.0}, {"member": "Si3H8", "note": "The precursor's carbon has no sink in the model's main runs, so any that stays shuts the face, and limits the growth by assumption. A lack of deposition by the precursor alone, or a window's upper end, is therefore no sign that it's stable. In the other limit, if its carbon can also become graphite with no barrier, which may be too easy, the precursor alone still stops up to 650 °C in rev-vdW-DF2. Other residues, or fragments that don't reach bare C, can still shut the face, so that is no sign of stability either.", "rev-vdW-DF2": 0.0, "r²SCAN+rVV10": 0.0, "optB88-vdW": 0.0, "RPBE": 0.0}, {"member": "SiCl4 and then H2", "note": "The precursor's carbon has no sink in the model's main runs, so any that stays shuts the face, and limits the growth by assumption. A lack of deposition by the precursor alone, or a window's upper end, is therefore no sign that it's stable. In the other limit, if its carbon can also become graphite with no barrier, which may be too easy, the precursor alone still stops up to 650 °C in rev-vdW-DF2. Other residues, or fragments that don't reach bare C, can still shut the face, so that is no sign of stability either. In rev-vdW-DF2 at 350 to 400 °C a dose converts or removes nearly all of the main solid in the one layer within reach, so with a deeper reach it might go on.", "rev-vdW-DF2": 0.0, "r²SCAN+rVV10": 0.0, "optB88-vdW": 0.0, "RPBE": 0.0}, {"member": "SiH2Cl2", "note": "The precursor's carbon has no sink in the model's main runs, so any that stays shuts the face, and limits the growth by assumption. A lack of deposition by the precursor alone, or a window's upper end, is therefore no sign that it's stable. In the other limit, if its carbon can also become graphite with no barrier, which may be too easy, the precursor alone still stops up to 650 °C in rev-vdW-DF2. Other residues, or fragments that don't reach bare C, can still shut the face, so that is no sign of stability either. At 175 and 250 to 275 °C in RPBE the cycles don't settle, but swing, and their mean is given. Such swings need the model's uniform layer, and may not be real. In rev-vdW-DF2 at 275 to 400 °C a dose converts or removes nearly all of the main solid in the one layer within reach, so with a deeper reach it might go on.", "rev-vdW-DF2": 0.0, "r²SCAN+rVV10": 0.0, "optB88-vdW": 0.0, "RPBE": 0.0}, {"member": "SiH2I2", "note": "The precursor's carbon has no sink in the model's main runs, so any that stays shuts the face, and limits the growth by assumption. A lack of deposition by the precursor alone, or a window's upper end, is therefore no sign that it's stable. In the other limit, if its carbon can also become graphite with no barrier, which may be too easy, the precursor alone still stops up to 650 °C in rev-vdW-DF2. Other residues, or fragments that don't reach bare C, can still shut the face, so that is no sign of stability either. Up to 400 °C the film is etched as TiI4 (which is assumed to be as volatile as TiBr4) in only some functionals (300 to 350 °C in rev-vdW-DF2; 250 to 400 °C in optB88-vdW; 200 to 325 °C in RPBE), so that may be their error.", "rev-vdW-DF2": 0.0, "r²SCAN+rVV10": 0.0, "optB88-vdW": 0.0, "RPBE": 0.0}, {"member": "SiH3CH3", "note": "The precursor's carbon has no sink in the model's main runs, so any that stays shuts the face, and limits the growth by assumption. A lack of deposition by the precursor alone, or a window's upper end, is therefore no sign that it's stable. In the other limit, if its carbon can also become graphite with no barrier, which may be too easy, the precursor alone still stops up to 650 °C in rev-vdW-DF2. Other residues, or fragments that don't reach bare C, can still shut the face, so that is no sign of stability either. Near or below the simulated amounts of C*, DFT's layers rebuild the face or react, so their saturation is unsure, and a real face may go on reacting.", "rev-vdW-DF2": 0.0, "r²SCAN+rVV10": 0.0, "optB88-vdW": 0.0, "RPBE": 0.0}, {"member": "SiH3Cl", "note": "The precursor's carbon has no sink in the model's main runs, so any that stays shuts the face, and limits the growth by assumption. A lack of deposition by the precursor alone, or a window's upper end, is therefore no sign that it's stable. In the other limit, if its carbon can also become graphite with no barrier, which may be too easy, the precursor alone still stops up to 650 °C in rev-vdW-DF2. Other residues, or fragments that don't reach bare C, can still shut the face, so that is no sign of stability either.", "rev-vdW-DF2": 0.0, "r²SCAN+rVV10": 0.0, "optB88-vdW": 0.0, "RPBE": 0.0}, {"member": "SiH3N(CH3)2", "note": "The precursor's carbon has no sink in the model's main runs, so any that stays shuts the face, and limits the growth by assumption. A lack of deposition by the precursor alone, or a window's upper end, is therefore no sign that it's stable. In the other limit, if its carbon can also become graphite with no barrier, which may be too easy, the precursor alone still stops up to 650 °C in rev-vdW-DF2. Other residues, or fragments that don't reach bare C, can still shut the face, so that is no sign of stability either. Near or below the simulated amounts of C*, DFT's layers rebuild the face or react, so their saturation is unsure, and a real face may go on reacting.", "rev-vdW-DF2": 0.0, "r²SCAN+rVV10": 0.0, "optB88-vdW": 0.0, "RPBE": 0.0}, {"member": "SiH4", "note": "The precursor's carbon has no sink in the model's main runs, so any that stays shuts the face, and limits the growth by assumption. A lack of deposition by the precursor alone, or a window's upper end, is therefore no sign that it's stable. In the other limit, if its carbon can also become graphite with no barrier, which may be too easy, the precursor alone still stops up to 650 °C in rev-vdW-DF2. Other residues, or fragments that don't reach bare C, can still shut the face, so that is no sign of stability either.", "rev-vdW-DF2": 0.0, "r²SCAN+rVV10": 0.0, "optB88-vdW": 0.0, "RPBE": 0.0}, {"member": "SiH4 and then H2", "note": "The precursor's carbon has no sink in the model's main runs, so any that stays shuts the face, and limits the growth by assumption. A lack of deposition by the precursor alone, or a window's upper end, is therefore no sign that it's stable. In the other limit, if its carbon can also become graphite with no barrier, which may be too easy, the precursor alone still stops up to 650 °C in rev-vdW-DF2. Other residues, or fragments that don't reach bare C, can still shut the face, so that is no sign of stability either.", "rev-vdW-DF2": 0.0, "r²SCAN+rVV10": 0.0, "optB88-vdW": 0.0, "RPBE": 0.0}, {"member": "SiHCl3 and then H2", "note": "The precursor's carbon has no sink in the model's main runs, so any that stays shuts the face, and limits the growth by assumption. A lack of deposition by the precursor alone, or a window's upper end, is therefore no sign that it's stable. In the other limit, if its carbon can also become graphite with no barrier, which may be too easy, the precursor alone still stops up to 650 °C in rev-vdW-DF2. Other residues, or fragments that don't reach bare C, can still shut the face, so that is no sign of stability either. In rev-vdW-DF2 and optB88-vdW the equations couldn't be integrated at some temperatures up to 400 °C, which count as giving no growth. In rev-vdW-DF2 at 300 to 350 and 400 °C a dose converts or removes nearly all of the main solid in the one layer within reach, so with a deeper reach it might go on.", "rev-vdW-DF2": 0.0, "r²SCAN+rVV10": 0.0, "optB88-vdW": 0.0, "RPBE": 0.0}], "agreement": {"margin": 25.0, "all methods but RPBE": {"on_each_member's_sign": {"agree": 0, "disagree": 0, "too_close_to_tell": 12}, "on_each_pair's_order": {"agree": 0, "disagree": 0, "too_close_to_tell": 66}}, "all methods": {"on_each_member's_sign": {"agree": 0, "disagree": 0, "too_close_to_tell": 12}, "on_each_pair's_order": {"agree": 0, "disagree": 0, "too_close_to_tell": 66}}, "r²SCAN+rVV10 against rev-vdW-DF2": {"on_each_member's_sign": {"agree": 0, "disagree": 0, "too_close_to_tell": 12}, "on_each_pair's_order": {"agree": 0, "disagree": 0, "too_close_to_tell": 66}, "mean_difference": 0.0, "mean_absolute_difference_as_percent_of_the_mean_size": null, "mean_absolute_difference_in_changes_between_members_as_percent_of_their_mean_size": null}, "optB88-vdW against rev-vdW-DF2": {"on_each_member's_sign": {"agree": 0, "disagree": 0, "too_close_to_tell": 12}, "on_each_pair's_order": {"agree": 0, "disagree": 0, "too_close_to_tell": 66}, "mean_difference": 0.0, "mean_absolute_difference_as_percent_of_the_mean_size": null, "mean_absolute_difference_in_changes_between_members_as_percent_of_their_mean_size": null}, "RPBE against rev-vdW-DF2": {"on_each_member's_sign": {"agree": 0, "disagree": 0, "too_close_to_tell": 12}, "on_each_pair's_order": {"agree": 0, "disagree": 0, "too_close_to_tell": 66}, "mean_difference": 0.0, "mean_absolute_difference_as_percent_of_the_mean_size": null, "mean_absolute_difference_in_changes_between_members_as_percent_of_their_mean_size": null}}}]}